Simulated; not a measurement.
{"series": "Ir clusters on fluorinated α-Al₂O₃(0001), with 15.3 bridging F per nm²", "what_changes": "the number of atoms", "about": "These values are gathered from the members' own records, and the series may have further members that aren't given here. A pair of members is compared in the methods that have both. The methods disagree on it if two put it in opposite orders, each by more than any stated margin, and it's otherwise too close to tell if one is within that margin. Signs are counted likewise. A percentage is null where the mean size is within the margin. Agreement between methods doesn't show that they're right.", "quantities": [{"quantity": "heaped less flat, for the whole cluster (positive if flat is lower), in eV", "methods_and_checks": ["Slab DFT in our DFT code, on the lowest flat and heaped clusters that a search with learned potentials and DFT found. Each semilocal method relaxed those, and any hybrid's or VASP's values are single points. A positive binding is a gain. One that breaks or much stretches a bond of the slab counts as reacted, and is used only where no other was found, or where most clusters react. A cluster is heaped if an atom sits on top of others, or stands over 1.2 Å above one and clearly further from the slab, so an upright one counts. Any other is called flat, and can be tilted, puckered or even three-dimensional. Either may be a saddle. This method missed our own marks against measurements. In r²SCAN+rVV10, dimers' binding on metals had a median error of 47% (0.09 eV; always guessing the measured median gives 34%), too strong in 6 of 14, with the right sign in 10 of 11 changes over 0.1 eV. Lone atoms' binding, nearly all on metals, had a median error of 26% (0.53 eV; always guessing the measured median gives 15%), too strong in 21 of 26, with the right sign in 48 of 62 changes over 0.1 eV. Whether the flat cluster of six is the lower gave the observed wetting in 50 of 59 pairs, and wrongly said 'wets' in 9 and 'does not wet' in 0, while guessing that metals alone are wetted gets 50. No nitride, silica or passivated face was among these. The search can miss a form's lowest cluster, and the slab, its mesh or a sheet's cell can be too small. A search of twice the effort from another seed, on 25 random pairs whose surface mostly stays intact, ended over 0.1 eV lower for 8 of 129 structures and as much higher for 1 (by at most 1.2 eV, or 11% of that one's binding against free atoms). It found 6 forms that the first hadn't, and missed 3. With a denser mesh (and a metal one layer thicker) or a wider sheet, the binding per atom of 12 clusters of four against free atoms moved by at most 0.09 eV (2%). Heaped less flat moved by at most 0.11 eV (10% of its mean size), but for one case whose new search missed the lowest heap, by 2.0 eV."], "members": [{"member": "2 atoms", "r²SCAN+rVV10": -0.16, "PBEsol": -0.17, "rev-vdW-DF2": -0.1, "HSE06+D3(BJ)": -0.06}, {"member": "3 atoms", "r²SCAN+rVV10": -0.2, "PBEsol": -0.21, "rev-vdW-DF2": -0.12}, {"member": "4 atoms", "note": "Its own record lists doubts.", "r²SCAN+rVV10": 0.05, "PBEsol": -0.17, "rev-vdW-DF2": -0.06, "HSE06+D3(BJ)": 0.03}, {"member": "5 atoms", "note": "Its flat form's atoms differ in height by 1.1 Å, so that form isn't a level layer. Its own record lists doubts.", "r²SCAN+rVV10": -0.18, "PBEsol": -0.26, "rev-vdW-DF2": 0.01}, {"member": "6 atoms", "note": "Its flat form's atoms differ in height by 1.1 Å, so that form isn't a level layer. Its own record lists doubts.", "r²SCAN+rVV10": -0.61, "PBEsol": -0.57, "rev-vdW-DF2": -0.26, "HSE06+D3(BJ)": -0.56}], "agreement": {"margin": 0.05, "all methods": {"on_each_member's_sign": {"agree": 3, "disagree": 0, "too_close_to_tell": 2}, "on_each_pair's_order": {"agree": 4, "disagree": 2, "too_close_to_tell": 4}}, "PBEsol against r²SCAN+rVV10": {"on_each_member's_sign": {"agree": 4, "disagree": 0, "too_close_to_tell": 1}, "on_each_pair's_order": {"agree": 5, "disagree": 0, "too_close_to_tell": 5}, "mean_difference": -0.056, "mean_absolute_difference_as_percent_of_the_mean_size": 30.0, "mean_absolute_difference_in_changes_between_members_as_percent_of_their_mean_size": 43.4}, "rev-vdW-DF2 against r²SCAN+rVV10": {"on_each_member's_sign": {"agree": 3, "disagree": 0, "too_close_to_tell": 2}, "on_each_pair's_order": {"agree": 5, "disagree": 1, "too_close_to_tell": 4}, "mean_difference": 0.114, "mean_absolute_difference_as_percent_of_the_mean_size": 65.8, "mean_absolute_difference_in_changes_between_members_as_percent_of_their_mean_size": 77.2}, "HSE06+D3(BJ) against r²SCAN+rVV10": {"on_each_member's_sign": {"agree": 2, "disagree": 0, "too_close_to_tell": 1}, "on_each_pair's_order": {"agree": 3, "disagree": 0}, "mean_difference": 0.0433, "mean_absolute_difference_as_percent_of_the_mean_size": 20.7, "mean_absolute_difference_in_changes_between_members_as_percent_of_their_mean_size": 18.2}}}, {"quantity": "binding of the last atom, against a lone adatom, in eV", "methods_and_checks": ["Slab DFT in our DFT code, on the lowest flat and heaped clusters that a search with learned potentials and DFT found. Each semilocal method relaxed those, and any hybrid's or VASP's values are single points. A positive binding is a gain. One that breaks or much stretches a bond of the slab counts as reacted, and is used only where no other was found, or where most clusters react. A cluster is heaped if an atom sits on top of others, or stands over 1.2 Å above one and clearly further from the slab, so an upright one counts. Any other is called flat, and can be tilted, puckered or even three-dimensional. Either may be a saddle. This method missed our own marks against measurements. In r²SCAN+rVV10, dimers' binding on metals had a median error of 47% (0.09 eV; always guessing the measured median gives 34%), too strong in 6 of 14, with the right sign in 10 of 11 changes over 0.1 eV. Lone atoms' binding, nearly all on metals, had a median error of 26% (0.53 eV; always guessing the measured median gives 15%), too strong in 21 of 26, with the right sign in 48 of 62 changes over 0.1 eV. Whether the flat cluster of six is the lower gave the observed wetting in 50 of 59 pairs, and wrongly said 'wets' in 9 and 'does not wet' in 0, while guessing that metals alone are wetted gets 50. No nitride, silica or passivated face was among these. The search can miss a form's lowest cluster, and the slab, its mesh or a sheet's cell can be too small. A search of twice the effort from another seed, on 25 random pairs whose surface mostly stays intact, ended over 0.1 eV lower for 8 of 129 structures and as much higher for 1 (by at most 1.2 eV, or 11% of that one's binding against free atoms). It found 6 forms that the first hadn't, and missed 3. With a denser mesh (and a metal one layer thicker) or a wider sheet, the binding per atom of 12 clusters of four against free atoms moved by at most 0.09 eV (2%). Heaped less flat moved by at most 0.11 eV (10% of its mean size), but for one case whose new search missed the lowest heap, by 2.0 eV."], "members": [{"member": "2 atoms", "r²SCAN+rVV10": 4.06, "PBEsol": 5.48, "rev-vdW-DF2": 4.84, "HSE06+D3(BJ)": 3.26}, {"member": "3 atoms", "r²SCAN+rVV10": 3.86, "PBEsol": 4.67, "rev-vdW-DF2": 4.07}, {"member": "4 atoms", "note": "Its own record lists doubts.", "r²SCAN+rVV10": 5.09, "PBEsol": 6.15, "rev-vdW-DF2": 5.53}, {"member": "5 atoms", "note": "Its flat form's atoms differ in height by 1.1 Å, so that form isn't a level layer. Its own record lists doubts.", "r²SCAN+rVV10": 4.47, "PBEsol": 5.51, "rev-vdW-DF2": 4.75}, {"member": "6 atoms", "note": "Its flat form's atoms differ in height by 1.1 Å, so that form isn't a level layer. Its own record lists doubts.", "r²SCAN+rVV10": 5.49, "PBEsol": 6.41, "rev-vdW-DF2": 5.84}], "agreement": {"margin": 0.05, "all methods": {"on_each_member's_sign": {"agree": 5, "disagree": 0}, "on_each_pair's_order": {"agree": 9, "disagree": 1}}, "PBEsol against r²SCAN+rVV10": {"on_each_member's_sign": {"agree": 5, "disagree": 0}, "on_each_pair's_order": {"agree": 9, "disagree": 0, "too_close_to_tell": 1}, "mean_difference": 1.05, "mean_absolute_difference_as_percent_of_the_mean_size": 22.9, "mean_absolute_difference_in_changes_between_members_as_percent_of_their_mean_size": 31.7}, "rev-vdW-DF2 against r²SCAN+rVV10": {"on_each_member's_sign": {"agree": 5, "disagree": 0}, "on_each_pair's_order": {"agree": 9, "disagree": 1}, "mean_difference": 0.412, "mean_absolute_difference_as_percent_of_the_mean_size": 9.0, "mean_absolute_difference_in_changes_between_members_as_percent_of_their_mean_size": 30.3}}}, {"quantity": "energy per atom over the bulk metal, in eV", "methods_and_checks": ["Slab DFT in our DFT code, on the lowest flat and heaped clusters that a search with learned potentials and DFT found. Each semilocal method relaxed those, and any hybrid's or VASP's values are single points. A positive binding is a gain. One that breaks or much stretches a bond of the slab counts as reacted, and is used only where no other was found, or where most clusters react. A cluster is heaped if an atom sits on top of others, or stands over 1.2 Å above one and clearly further from the slab, so an upright one counts. Any other is called flat, and can be tilted, puckered or even three-dimensional. Either may be a saddle. This method missed our own marks against measurements. In r²SCAN+rVV10, dimers' binding on metals had a median error of 47% (0.09 eV; always guessing the measured median gives 34%), too strong in 6 of 14, with the right sign in 10 of 11 changes over 0.1 eV. Lone atoms' binding, nearly all on metals, had a median error of 26% (0.53 eV; always guessing the measured median gives 15%), too strong in 21 of 26, with the right sign in 48 of 62 changes over 0.1 eV. Whether the flat cluster of six is the lower gave the observed wetting in 50 of 59 pairs, and wrongly said 'wets' in 9 and 'does not wet' in 0, while guessing that metals alone are wetted gets 50. No nitride, silica or passivated face was among these. The search can miss a form's lowest cluster, and the slab, its mesh or a sheet's cell can be too small. A search of twice the effort from another seed, on 25 random pairs whose surface mostly stays intact, ended over 0.1 eV lower for 8 of 129 structures and as much higher for 1 (by at most 1.2 eV, or 11% of that one's binding against free atoms). It found 6 forms that the first hadn't, and missed 3. With a denser mesh (and a metal one layer thicker) or a wider sheet, the binding per atom of 12 clusters of four against free atoms moved by at most 0.09 eV (2%). Heaped less flat moved by at most 0.11 eV (10% of its mean size), but for one case whose new search missed the lowest heap, by 2.0 eV."], "members": [{"member": "2 atoms", "r²SCAN+rVV10": 5.29, "PBEsol": 5.59, "rev-vdW-DF2": 5.12}, {"member": "3 atoms", "r²SCAN+rVV10": 4.68, "PBEsol": 4.94, "rev-vdW-DF2": 4.57}, {"member": "4 atoms", "note": "Its own record lists doubts.", "r²SCAN+rVV10": 4.06, "PBEsol": 4.25, "rev-vdW-DF2": 3.93}, {"member": "5 atoms", "note": "Its flat form's atoms differ in height by 1.1 Å, so that form isn't a level layer. Its own record lists doubts.", "r²SCAN+rVV10": 3.82, "PBEsol": 3.96, "rev-vdW-DF2": 3.7}, {"member": "6 atoms", "note": "Its flat form's atoms differ in height by 1.1 Å, so that form isn't a level layer. Its own record lists doubts.", "r²SCAN+rVV10": 3.49, "PBEsol": 3.62, "rev-vdW-DF2": 3.37}], "agreement": {"margin": 0.04, "all methods": {"on_each_member's_sign": {"agree": 5, "disagree": 0}, "on_each_pair's_order": {"agree": 10, "disagree": 0}}, "PBEsol against r²SCAN+rVV10": {"on_each_member's_sign": {"agree": 5, "disagree": 0}, "on_each_pair's_order": {"agree": 10, "disagree": 0}, "mean_difference": 0.204, "mean_absolute_difference_as_percent_of_the_mean_size": 4.8, "mean_absolute_difference_in_changes_between_members_as_percent_of_their_mean_size": 10.3}, "rev-vdW-DF2 against r²SCAN+rVV10": {"on_each_member's_sign": {"agree": 5, "disagree": 0}, "on_each_pair's_order": {"agree": 10, "disagree": 0}, "mean_difference": -0.13, "mean_absolute_difference_as_percent_of_the_mean_size": 3.0, "mean_absolute_difference_in_changes_between_members_as_percent_of_their_mean_size": 2.9}}}]}